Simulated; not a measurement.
{"formula": "YPt4Au8", "space_group": "I4/mmm", "property": "Bader charges", "method": {"name": "r²SCAN, with Bader's analysis of the density", "program": "our DFT code", "known_error": "In our tests on over 100 crystals, our DFT code's and VASP's mean charges of an element differed by 0.01 e in the median, and by about 0.3 e at most, in perchlorates, where our DFT code's match a calculation with all the electrons."}, "notes": ["A Bader charge is not an oxidation state: in a salt it's usually smaller, and in an alloy it also counts how the atoms share the space.", "Our own script averages the atoms' charges, and gives any maximum of the density on a bond between two like atoms of a non-metal or metalloid to those atoms.", "Electrons between the atoms, as in an electride, count as an atom's unless the density has a maximum there.", "The values leave out spin–orbit coupling."], "structure": {"cell": {"a": 9.176, "c": 5.686}, "sites": [["Y", "2a", 0, 0, 0], ["Pt", "8f", 0.25, 0.25, 0.25], ["Au", "8i", 0.3259, 0, 0], ["Au", "8j", 0.2813, 0.5, 0]], "relaxed_in": "r²SCAN", "starting_structure": "a guess, made by putting other elements into a known structure and scaling its cell"}, "values": {"mean_charges_e": {"Y": 2.03, "Pt": -0.21, "Au": -0.15}, "mean_basin_volumes_Å3": {"Y": 15.3, "Pt": 17.2, "Au": 19.4}}, "ground_state": {"method": "r²SCAN", "program": "our DFT code", "energy_above_hull_meV_per_atom": 112, "magnetic_order": "none"}, "run_times": {"this_property": ["Our DFT code, r²SCAN single point with Bader charges (13 atoms, 360 k-points): 78 s on 4 vCPUs (Intel Xeon)."]}}